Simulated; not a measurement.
{"series": "The 180° wall on (100), with the tetragonal pattern reversed and the polar layers in register, moving so that the threefold oxygens pass through the cations' plane, into the next tetrahedron along c, with a vacancy of O, with a charge of +2, at (0.25, 0.75, 0.25) of the non-polar parent's cell, in a supercell of 192 sites", "what_changes": "the crystal", "about": "These values are gathered from the members' own records, and the series may have further members that aren't given here. A pair of members is compared in the methods that have both. The methods disagree on it if two put it in opposite orders, each by more than any stated margin, and it's otherwise too close to tell if one is within that margin. Signs are counted likewise. A percentage is null where the mean size is within the margin. Agreement between methods doesn't show that they're right.", "quantities": [{"quantity": "the defect's binding energy to the wall, in eV", "methods_and_checks": ["Plane-wave PAW DFT at 0 K in the DFT code. The structures are r²SCAN+rVV10's, and the other methods are single points on those, scaled to their own lattices. No measured binding energy was found. In cells of 1.5 to 2.25 times the area, those of 54 cases in wurtzites changed on average by 7% of their mean size (one more took another form), three in PbTiO₃ by 27% and nine in HfO₂ by 23%."], "members": [{"member": "HfO₂", "note": "In 1 of the 13 states, which are marked below, an atom has entered the vacancy's cage of counter-ions or gone over halfway to its site, or lies over 1.8 Å off the clean wall's path. Their energies include that hop, so no binding, barrier or difference between the domains is given that would rest on them. From 3 of its places all or part of the flat wall leant or moved, as it relaxed or in the search for lower forms. At its lowest place the wall is partway through a step. Holding it there costs more for a larger area, so the binding depends on the defects' spacing.", "r²SCAN+rVV10": 1.163, "r²SCAN": 1.209, "PBEsol": 1.099, "LDA": 1.071, "HSE06": 1.259}, {"member": "Hf₀.₅Zr₀.₅O₂ (ordered, in planes that alternate along c)", "note": "At 1 of its places the flat wall was no minimum, and all or part of it moved with no barrier. At its lowest place the wall is partway through a step. Holding it there costs more for a larger area, so the binding depends on the defects' spacing.", "r²SCAN+rVV10": 1.082, "r²SCAN": 1.135, "PBEsol": 1.027, "LDA": 0.982, "HSE06": 1.201}, {"member": "ZrO₂", "note": "In 1 of the 11 states, which are marked below, an atom has entered the vacancy's cage of counter-ions or gone over halfway to its site, or lies over 1.8 Å off the clean wall's path. Their energies include that hop, so no binding, barrier or difference between the domains is given that would rest on them. At 3 of its places the flat wall was no minimum, and all or part of it moved with no barrier. At its lowest place the wall is partway through a step. Holding it there costs more for a larger area, so the binding depends on the defects' spacing.", "r²SCAN+rVV10": 1.056, "r²SCAN": 1.11, "PBEsol": 1.001, "LDA": 0.956, "HSE06": 1.183}], "agreement": {"margin": 0.02, "all methods": {"on_each_member's_sign": {"agree": 3, "disagree": 0}, "on_each_pair's_order": {"agree": 2, "disagree": 0, "too_close_to_tell": 1}}, "r²SCAN against r²SCAN+rVV10": {"on_each_member's_sign": {"agree": 3, "disagree": 0}, "on_each_pair's_order": {"agree": 3, "disagree": 0}, "mean_difference": 0.051, "mean_absolute_difference_as_percent_of_the_mean_size": 4.6, "mean_absolute_difference_in_changes_between_members_as_percent_of_their_mean_size": 7.5}, "PBEsol against r²SCAN+rVV10": {"on_each_member's_sign": {"agree": 3, "disagree": 0}, "on_each_pair's_order": {"agree": 3, "disagree": 0}, "mean_difference": -0.058, "mean_absolute_difference_as_percent_of_the_mean_size": 5.3, "mean_absolute_difference_in_changes_between_members_as_percent_of_their_mean_size": 8.4}, "LDA against r²SCAN+rVV10": {"on_each_member's_sign": {"agree": 3, "disagree": 0}, "on_each_pair's_order": {"agree": 3, "disagree": 0}, "mean_difference": -0.0973, "mean_absolute_difference_as_percent_of_the_mean_size": 8.8, "mean_absolute_difference_in_changes_between_members_as_percent_of_their_mean_size": 7.5}, "HSE06 against r²SCAN+rVV10": {"on_each_member's_sign": {"agree": 3, "disagree": 0}, "on_each_pair's_order": {"agree": 2, "disagree": 0, "too_close_to_tell": 1}, "mean_difference": 0.114, "mean_absolute_difference_as_percent_of_the_mean_size": 10.4, "mean_absolute_difference_in_changes_between_members_as_percent_of_their_mean_size": 29.0}}}]}